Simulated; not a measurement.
{"material": "R-3m CaCN₂(01-12) on P-3m1 BaMg₂P₂(0001)", "family": "junctions of semiconductors and insulators", "design": {"substrate": "BaMg2P2", "film": "CaCN2", "fit": 1}, "method": "One abrupt interface between two stoichiometric slabs in vacuum, at 0 K, with the film strained to the substrate. Indices are on the axes of each space group's standard setting. Each crystal was relaxed beforehand in r²SCAN+rVV10 in VASP. The learned potential PET-MAD ranked its faces and endings, and with D3 chose the arrangement, and but for magnetic metals and some other magnets set the film's thinning and inner displacements and each slab's far face, which DFT holds as they are. r²SCAN+rVV10 in our DFT code (PAW, 480 eV, dipole correction) relaxed up to 6 Å on each side of the interface, and the same atoms of each slab alone, for up to three pairs of endings. The values are those of the pair with the highest work of separation less the cost of its two cuts, which is the potential's less what the bare slabs gain in DFT. Band edges are those of the unstrained bulk crystals in HSE06, plus any spin–orbit shift from r²SCAN in VASP, lined up by the atoms' potentials in each slab's middle, and followed to the interface along any field there.", "check_against_measurements": {"summary": "The valence offsets were compared with published measurements on 103 pairs, whatever face was measured, and the conduction offsets on 40, many of them derived from measured gaps. They were 0.91 and 0.93 eV off (root mean square). Half of the valence offsets were within 0.38 eV, but 19 missed by over 1 eV, and the worst by 3.9 eV. Sorted afterwards, those with a face that is said to be made neutral by a partly filled plane, or with a warning of a field, did no better than predicting no change, and those with a gap of over 6 eV were about 1.2 eV off. The work and the dipole are unchecked. About a fifth of the library was added after this comparison: most of its magnets, ordered alloys and semimetals, every crystal of over 24 atoms, and those with Pr, Nd or a noble gas.", "properties": {"valence offset": {"bar": "missed, with a mean error in a change of 0.92 eV, against a bar of 0.35 and 1.76 for predicting no change", "least_change_taken_as_resolved": "0.95 eV"}, "conduction offset": {"bar": "missed, with a mean error in a change of 0.70 eV, against a bar of 0.35 and 1.42 for predicting no change", "least_change_taken_as_resolved": "0.95 eV"}}}, "known_limit": "Our DFT code often warns that a k-mesh, which is shifted off Γ, lacks the crystal's symmetry. For 107 bulk crystals with that warning, the HSE06 gaps were within 0.1 eV of VASP's. Its effect on the slabs is untested.", "warnings": ["Nothing tests how far the two crystals would react in time, or whether this interface could be grown. Other faces, endings or oxygen contents can give very different values."], "substrate": {"formula": "BaMg2P2", "space_group": "P-3m1", "lattice_lengths_A": [4.35, 4.35, 7.578], "face": "(0001)", "cells_in_the_ending": 1, "outer_planes_before_relaxing": "Mg, P at 0.8 Å, Ba at 2.9 Å", "on_the_relaxed_bare_face": "each element's outermost atom lies at a depth of 0.0 Å for Mg, 0.6 Å for P and 2.7 Å for Ba", "hse06_gap_eV": 1.76, "r2scan_rvv10_gap_without_spin_orbit_coupling_eV": 1.44, "spin_orbit_coupling_included": true, "bare_ionisation_energy_eV": 4.38, "bare_electron_affinity_eV": 2.63}, "film": {"formula": "CaCN2", "space_group": "R-3m", "lattice_lengths_A": [3.667, 3.667, 14.834], "face": "(01-12)", "cells_in_the_ending": 1, "outer_planes_before_relaxing": "N, CaC at 0.5 Å, N at 1.0 Å, N at 2.9 Å", "on_the_relaxed_bare_face": "each element's outermost atom lies at a depth of 0.0 Å for N, 0.3 Å for C and 0.3 Å for Ca", "note": "The lattice lengths are the unstrained crystal's, and the bare levels the strained film's.", "hse06_gap_eV": 4.85, "r2scan_rvv10_gap_without_spin_orbit_coupling_eV": 3.92, "spin_orbit_coupling_included": false, "bare_ionisation_energy_eV": 5.38, "bare_electron_affinity_eV": 0.52}, "fit": "4 cells of CaCN₂(01-12) on 5 of BaMg₂P₂(0001), with [2-1-10] along [1-100], in 81.9 Å² and 187 atoms; the film is strained by +2.7% and +1.1% in the plane and −0.4% along its normal", "values": {"valence_offset_eV": -2.0, "conduction_offset_eV": 1.1, "work_of_separation_J_per_m2": 0.89, "shortest_distance_across_A": 2.13, "interface_dipole_eV": -1.01, "alignment": "straddling (type I), with the lower conduction edge in BaMg₂P₂ and the higher valence edge in BaMg₂P₂"}, "standard_errors": {}, "definitions": {"valence_offset_eV": "The film's valence edge less the substrate's.", "conduction_offset_eV": "The film's conduction edge less the substrate's.", "work_of_separation_J_per_m2": "The energy to part the interface into two relaxed slabs, with the film still strained.", "shortest_distance_across_A": "The shortest distance between an atom of the substrate and one of the film.", "interface_dipole_eV": "How far joining raises the film's levels against the substrate's, from where a common vacuum level puts them."}, "search": ["the learned potential PET-MAD, with D3's dispersion, relaxed 32 placings, and has a work of separation of 0.96 J/m² for this one", "BaMg₂P₂ ends, before relaxing and in one cell of its face, in Mg, P at 0.8 Å, Ba at 2.9 Å", "CaCN₂ ends, before relaxing and in one cell of its face, in N, CaC at 0.5 Å, N at 1.0 Å, N at 2.9 Å"], "other_endings": [], "bonding": "shortest distance across 2.13 Å (N–Mg, the film's atom first); contacts within 1.17 times their covalent radii and 0.7 Å of both atoms' shortest: N–Mg 4.9 per nm² at 2.13–2.31 Å, Ca–P 4.9 per nm² at 3.03–3.31 Å", "structure": {"cell_A": [[0.0, 7.534, 0.0], [-10.875, -3.767, 0.0], [0.0, 0.0, 56.0]], "symbols": "Mg P Ba P Mg Mg P Ba P Mg Mg P Ba P Mg Mg P Ba P Mg Mg P Ba P Mg Mg P Ba P Mg Mg P Ba P Mg Mg P Ba P Mg Mg P Ba P Mg Mg P Ba P Mg Mg P Ba P Mg Mg P Ba P Mg Mg P Ba P Mg Mg P Ba P Mg Mg P Ba P Mg N Ca C N N Ca C N N Ca C N N Ca C N N Ca C N N Ca C N N Ca C N N Ca C N N Ca C N N Ca C N N Ca C N N Ca C N N Ca C N N Ca C N N Ca C N N Ca C N N Ca C N N Ca C N N Ca C N N Ca C N N Ca C N N Ca C N N Ca C N N Ca C N N Ca C N N Ca C N N Ca C N N Ca C N", "substrate_atoms": 75, "positions_from_the_learned_potential_A": [[-6.53, 1.26, 7.58], [-8.7, 2.51, 8.13], [-8.7, 0.0, 10.32], [-6.52, 1.26, 12.4], [-8.7, 2.51, 13.16], [-6.52, 1.26, 15.02], [-8.7, 2.51, 15.78], [-8.7, 0.0, 17.88], [-6.52, 1.26, 19.98], [-8.7, 2.51, 20.74], [-6.52, 1.26, 22.6], [-8.7, 2.51, 23.35], [-8.68, 0.04, 25.42], [-6.53, 1.29, 27.74], [-8.86, 2.59, 28.3], [-2.18, 1.26, 7.58], [-4.35, 2.51, 8.13], [-4.35, 0.0, 10.32], [-2.17, 1.26, 12.4], [-4.35, 2.51, 13.16], [-2.17, 1.26, 15.02], [-4.35, 2.51, 15.78], [-4.35, 0.0, 17.88], [-2.17, 1.26, 19.98], [-4.35, 2.51, 20.74], [-2.17, 1.26, 22.6], [-4.35, 2.51, 23.35], [-4.34, -0.0, 25.56], [-2.04, 1.25, 27.66], [-4.24, 2.53, 28.33], [-4.36, 5.02, 7.58], [-6.53, -1.26, 8.13], [-6.52, 3.77, 10.32], [-4.35, 5.02, 12.4], [-6.52, -1.26, 13.16], [-4.35, 5.02, 15.02], [-6.52, -1.26, 15.78], [-6.52, 3.77, 17.88], [-4.35, 5.02, 19.98], [-6.52, -1.26, 20.74], [-4.35, 5.02, 22.6], [-6.52, -1.26, 23.35], [-6.49, 3.73, 25.49], [-4.44, 5.05, 27.68], [-6.71, -1.23, 28.22], [-8.71, -2.51, 7.58], [-0.0, 2.51, 8.13], [-10.87, -3.76, 10.32], [-8.7, -2.51, 12.4], [-0.0, 2.51, 13.16], [-8.7, -2.51, 15.02], [-0.0, 2.51, 15.78], [0.0, 0.0, 17.88], [-8.7, -2.51, 19.98], [-0.0, 2.51, 20.74], [-8.7, -2.51, 22.6], [-0.0, 2.51, 23.35], [-0.03, 7.52, 25.44], [-8.68, -2.55, 27.25], [-10.64, -1.22, 28.12], [-0.01, 5.02, 7.58], [-2.18, 6.28, 8.13], [-2.17, 3.77, 10.32], [-0.0, 5.02, 12.4], [-2.17, 6.28, 13.16], [-0.0, 5.02, 15.02], [-2.17, 6.28, 15.78], [-2.17, 3.77, 17.88], [-0.0, 5.02, 19.98], [-2.17, 6.28, 20.74], [-0.0, 5.02, 22.6], [-2.17, 6.28, 23.35], [-2.2, 3.76, 25.51], [-0.07, 5.01, 27.54], [-2.21, 6.29, 28.37], [-4.41, 2.62, 48.42], [-2.94, 0.74, 48.05], [-5.59, 2.62, 48.12], [-1.35, 2.62, 47.79], [-3.07, 0.73, 45.64], [-1.5, 2.62, 45.28], [-4.22, 0.73, 45.22], [-5.38, 4.5, 44.8], [-1.83, 2.57, 42.84], [-5.67, 0.79, 42.35], [-2.95, 2.67, 42.35], [-4.07, 2.76, 41.85], [-6.0, 0.69, 39.93], [-4.41, 2.67, 39.44], [-1.69, 0.78, 39.44], [-2.81, 4.65, 38.95], [-4.74, 2.57, 37.03], [-3.14, 0.79, 36.53], [-5.86, 2.67, 36.53], [-1.55, 2.76, 36.04], [-3.4, 0.83, 34.02], [-1.78, 2.72, 33.63], [-4.56, 0.82, 33.62], [-5.69, 4.63, 33.23], [-1.89, 2.75, 31.18], [-5.88, 0.87, 30.76], [-3.05, 2.68, 30.81], [-4.23, 2.62, 30.45], [-9.85, -1.15, 48.42], [-8.38, 4.5, 48.05], [-0.16, 2.62, 48.12], [-6.79, -1.15, 47.79], [-8.51, 4.5, 45.64], [-6.94, -1.15, 45.28], [-9.66, -3.04, 45.22], [-10.81, 0.74, 44.8], [-7.27, -1.2, 42.84], [-0.23, 0.79, 42.35], [-8.39, -1.1, 42.35], [-9.51, -1.0, 41.85], [-0.56, 0.69, 39.93], [-9.84, -1.1, 39.44], [-7.13, 4.55, 39.44], [-8.25, 0.88, 38.95], [-10.18, -1.2, 37.03], [-8.58, 4.55, 36.53], [-0.42, 2.67, 36.53], [-6.98, -1.0, 36.04], [-8.85, -2.92, 34.02], [-7.24, -1.06, 33.68], [-9.99, -2.96, 33.56], [-0.24, 4.66, 33.13], [-7.37, -1.19, 30.45], [-0.46, 0.79, 30.69], [-8.6, -1.17, 30.33], [-9.82, -1.12, 30.22], [-4.41, -1.15, 48.42], [-2.94, 4.5, 48.05], [-5.59, -1.15, 48.12], [-1.35, 6.38, 47.79], [-3.07, 4.5, 45.64], [-1.5, 6.38, 45.28], [-4.22, 4.5, 45.22], [-5.38, 0.74, 44.8], [-1.83, 6.34, 42.84], [-5.67, 4.55, 42.35], [-2.95, 6.43, 42.35], [-4.07, -1.0, 41.85], [-6.0, 4.45, 39.93], [-4.41, -1.1, 39.44], [-1.69, 4.55, 39.44], [-2.81, 0.88, 38.95], [-4.74, -1.2, 37.03], [-3.14, 4.55, 36.53], [-5.86, -1.1, 36.53], [-1.55, 6.53, 36.04], [-3.37, 4.59, 34.04], [-1.84, 6.47, 33.65], [-4.53, 4.61, 33.64], [-5.72, 0.82, 33.22], [-1.93, 6.39, 30.59], [-5.65, 4.57, 30.79], [-3.16, -1.05, 30.83], [-4.34, -0.96, 31.03], [-9.85, 2.62, 48.42], [-8.38, 0.74, 48.05], [-0.16, 6.38, 48.12], [-6.79, 2.62, 47.79], [-8.51, 0.73, 45.64], [-6.94, 2.62, 45.28], [-9.66, 0.73, 45.22], [-10.81, -3.03, 44.8], [-7.27, 2.57, 42.84], [-0.23, 4.55, 42.35], [-8.39, 2.67, 42.35], [-9.51, 2.76, 41.85], [-0.56, 4.45, 39.93], [-9.84, 2.67, 39.44], [-7.13, 0.78, 39.44], [-8.25, 4.65, 38.95], [-10.18, 2.57, 37.03], [-8.58, 0.79, 36.53], [-0.42, 6.43, 36.53], [-6.98, 2.76, 36.04], [-8.82, 0.81, 34.02], [-7.22, 2.73, 33.68], [-9.97, 0.86, 33.58], [-0.26, 0.77, 33.1], [-7.3, 2.81, 31.26], [-0.28, 4.63, 30.69], [-8.45, 2.81, 30.84], [-9.58, 2.79, 30.36]], "relaxed_positions_A": [[-6.53, 1.26, 7.58], [-8.7, 2.51, 8.13], [-8.7, 0.0, 10.32], [-6.52, 1.26, 12.4], [-8.7, 2.51, 13.16], [-6.52, 1.26, 15.02], [-8.7, 2.51, 15.78], [-8.7, 0.0, 17.88], [-6.52, 1.26, 19.98], [-8.7, 2.51, 20.74], [-6.52, 1.26, 22.6], [-8.7, 2.51, 23.35], [-8.69, 0.04, 25.39], [-6.54, 1.29, 27.76], [-8.85, 2.58, 28.28], [-2.18, 1.26, 7.58], [-4.35, 2.51, 8.13], [-4.35, 0.0, 10.32], [-2.17, 1.26, 12.4], [-4.35, 2.51, 13.16], [-2.17, 1.26, 15.02], [-4.35, 2.51, 15.78], [-4.35, 0.0, 17.88], [-2.17, 1.26, 19.98], [-4.35, 2.51, 20.74], [-2.17, 1.26, 22.6], [-4.35, 2.51, 23.35], [-4.34, -0.0, 25.53], [-2.02, 1.26, 27.71], [-4.22, 2.53, 28.32], [-4.36, 5.02, 7.58], [-6.53, -1.26, 8.13], [-6.52, 3.77, 10.32], [-4.35, 5.02, 12.4], [-6.52, -1.26, 13.16], [-4.35, 5.02, 15.02], [-6.52, -1.26, 15.78], [-6.52, 3.77, 17.88], [-4.35, 5.02, 19.98], [-6.52, -1.26, 20.74], [-4.35, 5.02, 22.6], [-6.52, -1.26, 23.35], [-6.49, 3.73, 25.47], [-4.46, 5.06, 27.74], [-6.73, -1.22, 28.2], [-8.71, -2.51, 7.58], [-0.0, 2.51, 8.13], [-10.87, -3.76, 10.32], [-8.7, -2.51, 12.4], [0.0, 2.51, 13.16], [-8.7, -2.51, 15.02], [0.0, 2.51, 15.78], [0.0, 0.0, 17.88], [-8.7, -2.51, 19.98], [0.0, 2.51, 20.74], [-8.7, -2.51, 22.6], [0.0, 2.51, 23.35], [-0.03, 7.52, 25.43], [-8.68, -2.56, 27.28], [-10.62, -1.2, 28.11], [-0.01, 5.02, 7.58], [-2.18, 6.28, 8.13], [-2.17, 3.77, 10.32], [0.0, 5.02, 12.4], [-2.17, 6.28, 13.16], [0.0, 5.02, 15.02], [-2.17, 6.28, 15.78], [-2.17, 3.77, 17.88], [0.0, 5.02, 19.98], [-2.17, 6.28, 20.74], [0.0, 5.02, 22.6], [-2.17, 6.28, 23.35], [-2.19, 3.76, 25.48], [-0.08, 5.02, 27.57], [-2.24, 6.29, 28.37], [-4.42, 2.63, 48.26], [-2.95, 0.74, 47.89], [-5.6, 2.62, 47.96], [-1.36, 2.62, 47.63], [-3.08, 0.74, 45.49], [-1.51, 2.62, 45.12], [-4.23, 0.74, 45.07], [-5.38, 4.51, 44.64], [-1.83, 2.58, 42.68], [-5.68, 0.79, 42.19], [-2.96, 2.67, 42.19], [-4.08, 2.77, 41.7], [-6.01, 0.69, 39.78], [-4.41, 2.67, 39.28], [-1.69, 0.79, 39.29], [-2.82, 4.65, 38.79], [-4.74, 2.58, 36.87], [-3.15, 0.79, 36.38], [-5.87, 2.67, 36.38], [-1.55, 2.77, 35.89], [-3.4, 0.85, 33.92], [-1.78, 2.72, 33.5], [-4.58, 0.85, 33.55], [-5.71, 4.62, 33.19], [-1.87, 2.78, 31.11], [-5.87, 0.88, 30.69], [-3.04, 2.69, 30.79], [-4.22, 2.61, 30.45], [-9.86, -1.14, 48.26], [-8.38, 4.51, 47.89], [-0.16, 2.62, 47.96], [-6.8, -1.15, 47.63], [-8.52, 4.5, 45.49], [-6.95, -1.14, 45.12], [-9.67, -3.03, 45.07], [-10.82, 0.74, 44.64], [-7.27, -1.19, 42.68], [-0.24, 0.79, 42.19], [-8.39, -1.1, 42.19], [-9.52, -1.0, 41.7], [-0.57, 0.69, 39.78], [-9.85, -1.09, 39.28], [-7.13, 4.55, 39.29], [-8.25, 0.88, 38.79], [-10.18, -1.19, 36.87], [-8.59, 4.56, 36.38], [-0.43, 2.67, 36.38], [-6.99, -1.0, 35.89], [-8.86, -2.92, 33.92], [-7.26, -1.06, 33.47], [-10.01, -2.95, 33.48], [-0.26, 4.67, 33.08], [-7.37, -1.16, 30.6], [-0.46, 0.79, 30.59], [-8.59, -1.15, 30.42], [-9.8, -1.12, 30.23], [-4.42, -1.14, 48.26], [-2.95, 4.51, 47.89], [-5.6, -1.14, 47.96], [-1.36, 6.39, 47.63], [-3.08, 4.5, 45.49], [-1.51, 6.39, 45.12], [-4.23, 4.5, 45.07], [-5.38, 0.74, 44.64], [-1.83, 6.34, 42.68], [-5.68, 4.56, 42.19], [-2.96, 6.44, 42.19], [-4.08, -1.0, 41.7], [-6.01, 4.46, 39.78], [-4.41, -1.09, 39.28], [-1.69, 4.55, 39.29], [-2.82, 0.88, 38.79], [-4.74, -1.19, 36.87], [-3.15, 4.56, 36.38], [-5.87, -1.1, 36.38], [-1.55, 6.54, 35.89], [-3.37, 4.59, 33.94], [-1.87, 6.48, 33.46], [-4.54, 4.61, 33.57], [-5.75, 0.85, 33.18], [-1.93, 6.39, 30.67], [-5.61, 4.58, 30.71], [-3.15, -1.03, 30.88], [-4.34, -0.94, 31.09], [-9.86, 2.63, 48.26], [-8.38, 0.74, 47.89], [-0.16, 6.39, 47.96], [-6.8, 2.62, 47.63], [-8.52, 0.74, 45.49], [-6.95, 2.62, 45.12], [-9.67, 0.74, 45.07], [-10.82, -3.03, 44.64], [-7.27, 2.58, 42.68], [-0.24, 4.56, 42.19], [-8.39, 2.67, 42.19], [-9.52, 2.77, 41.7], [-0.57, 4.46, 39.78], [-9.85, 2.67, 39.28], [-7.13, 0.79, 39.29], [-8.25, 4.65, 38.79], [-10.18, 2.58, 36.87], [-8.59, 0.79, 36.38], [-0.43, 6.44, 36.38], [-6.99, 2.77, 35.89], [-8.82, 0.82, 33.91], [-7.25, 2.74, 33.54], [-9.98, 0.86, 33.5], [-0.28, 0.78, 33.04], [-7.27, 2.84, 31.17], [-0.27, 4.64, 30.61], [-8.44, 2.83, 30.81], [-9.59, 2.79, 30.38]], "largest_force_eV_per_A": 0.057}, "notes_on_the_results": {"warnings": ["In the slab of CaCN₂, the elements' potentials have shifted from the bulk's by amounts that differ by 0.30 eV, and their mean places its edges."]}, "run_times": ["structure search with the learned potential PET-MAD and D3 (187 atoms): 721 s on 16 vCPUs (AMD EPYC).", "r²SCAN+rVV10 potentials and edges of a bulk crystal in our DFT code, 2 runs (4 to 5 atoms): 4 to 5 s each on 16 vCPUs (AMD EPYC).", "HSE06 band edges of a bulk crystal in our DFT code, 2 runs (4 to 5 atoms): 8 s each on 16 vCPUs (AMD EPYC, Intel Xeon).", "r²SCAN+rVV10 relaxation of a slab in our DFT code, 3 runs (75 to 187 atoms): 65 to 498 s each on 16 vCPUs (AMD EPYC).", "r²SCAN+rVV10 single point of a slab in our DFT code, 3 runs (75 to 187 atoms): 43 to 206 s each on 16 vCPUs (AMD EPYC, Intel Xeon)."]}